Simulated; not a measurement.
{"material": "P2₁3 RuSi(100) on R3m InSe(0001)", "family": "junctions of semiconductors and insulators", "design": {"substrate": "InSe R3m", "film": "RuSi", "fit": 1}, "method": "One abrupt interface between two stoichiometric slabs in vacuum, at 0 K, with the film strained to the substrate. Indices are on the axes of each space group's standard setting. Each crystal was relaxed beforehand in r²SCAN+rVV10 in VASP. The learned potential PET-MAD ranked its faces and endings, and with D3 chose the arrangement, and but for magnetic metals and some other magnets set the film's thinning and inner displacements and each slab's far face, which DFT holds as they are. r²SCAN+rVV10 in our DFT code (PAW, 480 eV, dipole correction) relaxed up to 6 Å on each side of the interface, and the same atoms of each slab alone, for up to three pairs of endings. The values are those of the pair with the highest work of separation less the cost of its two cuts, which is the potential's less what the bare slabs gain in DFT. Band edges are those of the unstrained bulk crystals in HSE06, plus any spin–orbit shift from r²SCAN in VASP, lined up by the atoms' potentials in each slab's middle, and followed to the interface along any field there.", "check_against_measurements": {"summary": "The valence offsets were compared with published measurements on 103 pairs, whatever face was measured, and the conduction offsets on 40, many of them derived from measured gaps. They were 0.91 and 0.93 eV off (root mean square). Half of the valence offsets were within 0.38 eV, but 19 missed by over 1 eV, and the worst by 3.9 eV. Sorted afterwards, those with a face that is said to be made neutral by a partly filled plane, or with a warning of a field, did no better than predicting no change, and those with a gap of over 6 eV were about 1.2 eV off. The work and the dipole are unchecked. About a fifth of the library was added after this comparison: most of its magnets, ordered alloys and semimetals, every crystal of over 24 atoms, and those with Pr, Nd or a noble gas.", "properties": {"valence offset": {"bar": "missed, with a mean error in a change of 0.92 eV, against a bar of 0.35 and 1.76 for predicting no change", "least_change_taken_as_resolved": "0.95 eV"}, "conduction offset": {"bar": "missed, with a mean error in a change of 0.70 eV, against a bar of 0.35 and 1.42 for predicting no change", "least_change_taken_as_resolved": "0.95 eV"}}}, "known_limit": "Our DFT code often warns that a k-mesh, which is shifted off Γ, lacks the crystal's symmetry. For 107 bulk crystals with that warning, the HSE06 gaps were within 0.1 eV of VASP's. Its effect on the slabs is untested.", "warnings": ["Nothing tests how far the two crystals would react in time, or whether this interface could be grown. Other faces, endings or oxygen contents can give very different values."], "caution": "Some of these results are doubtful; see the notes after them.", "substrate": {"formula": "InSe", "space_group": "R3m", "lattice_lengths_A": [4.022, 4.022, 25.297], "face": "(0001)", "cells_in_the_ending": 1, "outer_planes_before_relaxing": "Se, In at 1.3 Å", "on_the_relaxed_bare_face": "each element's outermost atom lies at a depth of 0.0 Å for Se and 1.3 Å for In", "hse06_gap_eV": 1.12, "r2scan_rvv10_gap_without_spin_orbit_coupling_eV": 0.8, "spin_orbit_coupling_included": true, "bare_ionisation_energy_eV": 5.68, "bare_electron_affinity_eV": 4.55}, "film": {"formula": "RuSi", "space_group": "P2_13", "lattice_lengths_A": [4.701, 4.701, 4.701], "face": "(100)", "cells_in_the_ending": 1, "outer_planes_before_relaxing": "RuSi, RuSi at 1.1 Å, RuSi at 2.4 Å", "on_the_relaxed_bare_face": "each element's outermost atom lies at a depth of 0.0 Å for Ru and 0.1 Å for Si", "note": "The lattice lengths are the unstrained crystal's, and the bare levels the strained film's.", "hse06_gap_eV": 0.7, "r2scan_rvv10_gap_without_spin_orbit_coupling_eV": 0.3, "spin_orbit_coupling_included": true, "bare_ionisation_energy_eV": 5.05, "bare_electron_affinity_eV": 4.36}, "fit": "3 cells of RuSi(100) on 5 of InSe(0001), with [011] along [10-10], in 70.0 Å² and 180 atoms; the film is strained by +4.8% and +0.8% in the plane and −2.8% along its normal", "values": {"valence_offset_eV": 0.94, "conduction_offset_eV": 0.52, "work_of_separation_J_per_m2": 0.8, "shortest_distance_across_A": 2.47, "interface_dipole_eV": 0.32, "alignment": "staggered (type II), with the lower conduction edge in InSe and the higher valence edge in RuSi"}, "standard_errors": {"valence_offset_eV": 0.2, "conduction_offset_eV": 0.2, "interface_dipole_eV": 0.2}, "definitions": {"valence_offset_eV": "The film's valence edge less the substrate's.", "conduction_offset_eV": "The film's conduction edge less the substrate's.", "work_of_separation_J_per_m2": "The energy to part the interface into two relaxed slabs, with the film still strained.", "shortest_distance_across_A": "The shortest distance between an atom of the substrate and one of the film.", "interface_dipole_eV": "How far joining raises the film's levels against the substrate's, from where a common vacuum level puts them.", "standard_errors": "Rough allowances for tied endings, a field in a slab, charge in r²SCAN's bands or a semimetal's gap on the k-mesh. They aren't statistical, and leave out the method's own error."}, "search": ["the learned potential PET-MAD, with D3's dispersion, relaxed 32 placings, and has a work of separation of 0.96 J/m² for this one", "InSe ends, before relaxing and in one cell of its face, in Se, In at 1.3 Å", "RuSi ends, before relaxing and in one cell of its face, in RuSi, RuSi at 1.1 Å, RuSi at 2.4 Å", "RuSi is chiral, and the search may have laid it in either hand"], "other_endings": [], "bonding": "shortest distance across 2.47 Å (Ru–Se, the film's atom first); contacts within 1.17 times their covalent radii and 0.7 Å of both atoms' shortest: Ru–Se 4.3 per nm² at 2.47–2.63 Å", "structure": {"cell_A": [[0.0, 6.966, 0.0], [-10.055, -3.483, 0.0], [0.0, 0.0, 60.48]], "symbols": "Se In In Se Se In In Se Se In In Se Se In In Se Se In In Se Se In In Se Se In In Se Se In In Se Se In In Se Se In In Se Se In In Se Se In In Se Se In In Se Se In In Se Se In In Se Ru Si Si Ru Ru Si Si Ru Ru Si Si Ru Ru Si Si Ru Ru Si Si Ru Ru Si Si Ru Ru Si Si Ru Ru Si Si Ru Ru Si Si Ru Ru Si Si Ru Ru Si Si Ru Ru Si Si Ru Ru Si Si Ru Ru Si Si Ru Ru Si Si Ru Ru Si Si Ru Ru Si Si Ru Ru Si Si Ru Ru Si Si Ru Ru Si Si Ru Ru Si Si Ru Ru Si Si Ru Ru Si Si Ru Ru Si Si Ru Ru Si Si Ru Ru Si Si Ru Ru Si Si Ru Ru Si Si Ru Ru Si Si Ru Ru Si Si Ru", "substrate_atoms": 60, "positions_from_the_learned_potential_A": [[-6.03, 3.49, 7.35], [-8.04, 2.33, 8.63], [-8.04, 2.32, 11.42], [-4.02, 0.0, 12.69], [-8.04, 2.32, 15.8], [-6.03, 1.16, 17.07], [-6.03, 1.16, 19.86], [-8.04, 2.32, 21.13], [-6.03, 1.16, 24.23], [-8.04, 0.01, 25.51], [-0.07, 0.06, 28.33], [-5.9, 1.2, 29.68], [-2.01, 3.49, 7.35], [-4.02, 2.33, 8.63], [-4.02, 2.32, 11.42], [-0.0, 0.0, 12.69], [-4.02, 2.32, 15.8], [-2.01, 1.16, 17.07], [-2.01, 1.16, 19.86], [-4.02, 2.32, 21.13], [-2.01, 1.16, 24.23], [-4.02, 0.0, 25.48], [-5.95, 3.46, 28.27], [-2.12, 1.16, 29.69], [-4.02, 0.01, 7.35], [-6.03, -1.15, 8.63], [-6.03, -1.16, 11.42], [-2.01, 3.48, 12.69], [-6.03, -1.16, 15.8], [-4.02, 4.64, 17.07], [-4.02, 4.64, 19.86], [-6.03, -1.16, 21.13], [-4.02, 4.64, 24.23], [-6.03, 3.48, 25.48], [-8.0, 0.07, 28.36], [-3.99, 4.56, 29.65], [-8.04, 0.01, 7.35], [-10.05, -1.15, 8.63], [-0.0, 2.32, 11.42], [-6.03, 3.48, 12.69], [-0.0, 2.32, 15.8], [-8.04, -2.32, 17.07], [-8.04, -2.32, 19.86], [0.0, 2.32, 21.13], [-8.04, -2.32, 24.23], [-0.01, 0.01, 25.5], [-2.12, 3.37, 28.21], [-7.99, -2.32, 29.52], [-10.05, -3.48, 7.35], [-2.01, 5.81, 8.63], [-2.01, 5.81, 11.42], [-8.04, 0.0, 12.69], [-2.01, 5.81, 15.8], [-10.06, 1.16, 17.07], [0.0, 4.64, 19.86], [-2.01, 5.81, 21.13], [-0.0, 4.64, 24.23], [-2.02, 3.48, 25.45], [-4.03, -0.11, 28.28], [-0.16, 4.63, 29.48], [-3.18, 5.67, 53.13], [-4.37, 3.38, 53.12], [-1.51, 3.91, 52.43], [-6.01, -1.96, 52.3], [-3.52, 3.95, 50.98], [-5.96, 2.9, 50.98], [-5.42, -1.24, 50.12], [-4.33, 1.39, 49.98], [-3.44, -1.17, 48.8], [-4.31, 3.42, 48.67], [-1.53, 4.01, 47.84], [-5.96, 4.89, 47.7], [-3.5, 3.99, 46.51], [-6.0, 2.86, 46.41], [-5.42, -1.21, 45.55], [-4.33, 1.4, 45.42], [-3.45, -1.19, 44.23], [-4.3, 3.43, 44.12], [-1.53, 4.01, 43.27], [-5.96, 4.89, 43.13], [-3.5, 3.99, 41.95], [-6.0, 2.86, 41.84], [-5.42, -1.21, 40.98], [-4.33, 1.4, 40.85], [-3.45, -1.19, 39.66], [-4.3, 3.43, 39.55], [-1.53, 4.01, 38.7], [-5.96, 4.89, 38.57], [-3.5, 3.99, 37.38], [-6.0, 2.86, 37.27], [-5.41, -1.21, 36.42], [-4.34, 1.38, 36.26], [-3.41, 5.76, 35.08], [-4.22, 3.39, 34.92], [-1.56, 4.08, 34.15], [-5.9, 4.89, 34.12], [-3.52, 4.01, 32.7], [-5.94, 2.81, 32.69], [-5.32, -1.18, 32.01], [-4.38, 1.05, 31.77], [-9.88, -1.29, 53.13], [-1.01, -0.1, 53.12], [-8.21, 3.91, 52.43], [-2.66, 1.52, 52.3], [-0.17, 0.47, 50.98], [-2.61, -0.58, 50.98], [-2.07, 2.24, 50.12], [-0.98, 4.87, 49.98], [-0.09, 2.31, 48.8], [-0.96, -0.06, 48.67], [-8.23, 4.01, 47.84], [-2.61, 1.41, 47.7], [-0.14, 0.5, 46.51], [-2.65, -0.62, 46.41], [-2.07, 2.28, 45.55], [-0.98, 4.88, 45.42], [-0.1, 2.3, 44.23], [-0.95, -0.06, 44.12], [-8.23, 4.01, 43.27], [-2.61, 1.41, 43.13], [-0.14, 0.5, 41.95], [-2.65, -0.62, 41.84], [-2.07, 2.28, 40.98], [-0.98, 4.88, 40.85], [-0.1, 2.3, 39.66], [-0.95, -0.06, 39.55], [-8.23, 4.01, 38.7], [-2.61, 1.41, 38.57], [-0.14, 0.5, 37.38], [-2.65, -0.62, 37.27], [-2.09, 2.27, 36.41], [-1.0, 4.88, 36.32], [-0.12, 2.31, 35.1], [-0.97, -0.04, 35.0], [-8.25, 4.02, 34.16], [-2.63, 1.41, 33.97], [-0.2, 0.53, 32.83], [-2.53, -0.69, 32.65], [-1.59, 2.48, 32.12], [-0.65, 4.66, 31.89], [-6.53, 2.19, 53.13], [-7.72, -0.1, 53.12], [-4.86, 0.43, 52.43], [-9.36, 1.52, 52.3], [-6.87, 0.47, 50.98], [-9.32, -0.58, 50.98], [-8.77, 2.24, 50.12], [-7.68, -2.1, 49.98], [-6.8, 2.31, 48.8], [-7.66, -0.06, 48.67], [-4.88, 0.53, 47.84], [-9.32, 1.41, 47.7], [-6.85, 0.5, 46.51], [-9.35, -0.62, 46.41], [-8.77, 2.28, 45.55], [-7.69, -2.08, 45.42], [-6.8, 2.3, 44.23], [-7.66, -0.06, 44.12], [-4.88, 0.53, 43.27], [-9.32, 1.41, 43.13], [-6.85, 0.5, 41.95], [-9.35, -0.62, 41.84], [-8.77, 2.28, 40.98], [-7.69, -2.08, 40.85], [-6.8, 2.3, 39.66], [-7.66, -0.06, 39.55], [-4.88, 0.53, 38.7], [-9.32, 1.41, 38.57], [-6.85, 0.5, 37.38], [-9.35, -0.62, 37.27], [-8.77, 2.3, 36.44], [-7.69, -2.1, 36.3], [-6.79, 2.3, 35.11], [-7.64, -0.06, 35.04], [-4.9, 0.49, 34.09], [-9.28, 1.45, 34.18], [-6.97, 0.52, 32.86], [-9.2, -0.67, 32.7], [-8.51, 2.39, 32.12], [-7.52, -2.34, 31.91]], "relaxed_positions_A": [[-6.03, 3.49, 7.35], [-8.04, 2.33, 8.63], [-8.04, 2.32, 11.42], [-4.02, 0.0, 12.69], [-8.04, 2.32, 15.8], [-6.03, 1.16, 17.07], [-6.03, 1.16, 19.86], [-8.04, 2.32, 21.13], [-6.03, 1.16, 24.23], [-8.04, 0.01, 25.53], [-0.06, 0.08, 28.32], [-5.87, 1.21, 29.66], [-2.01, 3.49, 7.35], [-4.02, 2.33, 8.63], [-4.02, 2.32, 11.42], [0.0, 0.0, 12.69], [-4.02, 2.32, 15.8], [-2.01, 1.16, 17.07], [-2.01, 1.16, 19.86], [-4.02, 2.32, 21.13], [-2.01, 1.16, 24.23], [-4.02, -0.0, 25.48], [-5.94, 3.47, 28.25], [-2.09, 1.2, 29.66], [-4.02, 0.01, 7.35], [-6.03, -1.15, 8.63], [-6.03, -1.16, 11.42], [-2.01, 3.48, 12.69], [-6.03, -1.16, 15.8], [-4.02, 4.64, 17.07], [-4.02, 4.64, 19.86], [-6.03, -1.16, 21.13], [-4.02, 4.64, 24.23], [-6.03, 3.48, 25.48], [-7.98, 0.09, 28.37], [-3.98, 4.6, 29.6], [-8.04, 0.01, 7.35], [-10.05, -1.15, 8.63], [0.0, 2.32, 11.42], [-6.03, 3.48, 12.69], [0.0, 2.32, 15.8], [-8.04, -2.32, 17.07], [-8.04, -2.32, 19.86], [0.0, 2.32, 21.13], [-8.04, -2.32, 24.23], [-0.0, 0.01, 25.51], [-2.06, 3.42, 28.2], [-7.98, -2.3, 29.5], [-10.05, -3.48, 7.35], [-2.01, 5.81, 8.63], [-2.01, 5.81, 11.42], [-8.04, 0.0, 12.69], [-2.01, 5.81, 15.8], [-10.06, 1.16, 17.07], [0.0, 4.64, 19.86], [-2.01, 5.81, 21.13], [0.0, 4.64, 24.23], [-2.02, 3.48, 25.45], [-4.02, -0.07, 28.26], [-0.12, 4.67, 29.5], [-3.17, 5.65, 53.19], [-4.36, 3.35, 53.19], [-1.51, 3.89, 52.5], [-6.01, -1.98, 52.36], [-3.52, 3.92, 51.04], [-5.96, 2.88, 51.04], [-5.42, -1.26, 50.18], [-4.33, 1.36, 50.05], [-3.44, -1.2, 48.87], [-4.31, 3.39, 48.74], [-1.52, 3.99, 47.9], [-5.96, 4.87, 47.77], [-3.49, 3.96, 46.58], [-6.0, 2.84, 46.47], [-5.42, -1.23, 45.61], [-4.33, 1.38, 45.48], [-3.45, -1.21, 44.29], [-4.3, 3.4, 44.18], [-1.52, 3.99, 43.33], [-5.96, 4.87, 43.2], [-3.49, 3.96, 42.01], [-6.0, 2.84, 41.9], [-5.42, -1.23, 41.05], [-4.33, 1.38, 40.91], [-3.45, -1.21, 39.72], [-4.3, 3.4, 39.61], [-1.52, 3.99, 38.76], [-5.96, 4.87, 38.63], [-3.49, 3.96, 37.44], [-6.0, 2.84, 37.33], [-5.4, -1.22, 36.47], [-4.33, 1.36, 36.32], [-3.41, 5.76, 35.16], [-4.26, 3.38, 35.0], [-1.54, 4.06, 34.2], [-5.91, 4.88, 34.17], [-3.52, 3.98, 32.83], [-5.96, 2.81, 32.73], [-5.34, -1.15, 32.05], [-4.42, 1.07, 31.86], [-9.88, -1.32, 53.19], [-1.01, -0.13, 53.19], [-8.21, 3.89, 52.5], [-2.66, 1.5, 52.36], [-0.16, 0.44, 51.04], [-2.61, -0.6, 51.04], [-2.06, 2.22, 50.18], [-0.98, 4.84, 50.05], [-0.09, 2.29, 48.87], [-0.96, -0.09, 48.74], [-8.23, 3.99, 47.9], [-2.61, 1.38, 47.77], [-0.14, 0.48, 46.58], [-2.64, -0.65, 46.47], [-2.06, 2.25, 45.61], [-0.98, 4.86, 45.48], [-0.1, 2.27, 44.29], [-0.95, -0.08, 44.18], [-8.23, 3.99, 43.33], [-2.61, 1.38, 43.2], [-0.14, 0.48, 42.01], [-2.64, -0.65, 41.9], [-2.06, 2.25, 41.05], [-0.98, 4.86, 40.91], [-0.1, 2.27, 39.72], [-0.95, -0.08, 39.61], [-8.23, 3.99, 38.76], [-2.61, 1.38, 38.63], [-0.14, 0.48, 37.44], [-2.64, -0.65, 37.33], [-2.09, 2.24, 36.45], [-0.99, 4.87, 36.38], [-0.12, 2.31, 35.17], [-0.94, -0.07, 35.04], [-8.23, 3.99, 34.19], [-2.64, 1.35, 34.02], [-0.19, 0.54, 32.88], [-2.56, -0.71, 32.65], [-1.63, 2.46, 32.16], [-0.7, 4.66, 31.92], [-6.52, 2.17, 53.19], [-7.72, -0.13, 53.19], [-4.86, 0.4, 52.5], [-9.36, 1.5, 52.36], [-6.87, 0.44, 51.04], [-9.31, -0.6, 51.04], [-8.77, 2.22, 50.18], [-7.68, -2.12, 50.05], [-6.79, 2.29, 48.87], [-7.66, -0.09, 48.74], [-4.88, 0.5, 47.9], [-9.31, 1.38, 47.77], [-6.84, 0.48, 46.58], [-9.35, -0.65, 46.47], [-8.77, 2.25, 45.61], [-7.68, -2.11, 45.48], [-6.8, 2.27, 44.29], [-7.65, -0.08, 44.18], [-4.88, 0.5, 43.33], [-9.31, 1.38, 43.2], [-6.84, 0.48, 42.01], [-9.35, -0.65, 41.9], [-8.77, 2.25, 41.05], [-7.68, -2.11, 40.91], [-6.8, 2.27, 39.72], [-7.65, -0.08, 39.61], [-4.88, 0.5, 38.76], [-9.31, 1.38, 38.63], [-6.84, 0.48, 37.44], [-9.35, -0.65, 37.33], [-8.76, 2.27, 36.48], [-7.69, -2.11, 36.35], [-6.78, 2.3, 35.18], [-7.65, -0.06, 35.09], [-4.92, 0.44, 34.16], [-9.3, 1.43, 34.22], [-7.0, 0.51, 32.92], [-9.22, -0.67, 32.71], [-8.55, 2.38, 32.14], [-7.5, -2.35, 31.91]], "largest_force_eV_per_A": 0.053}, "notes_on_the_results": {"warnings": ["Alone, the slab of RuSi has states deep in its gap, as a face that isn't fully reconstructed does. Its bare levels, the dipole and the work may therefore be far from a real surface's, and so may the line-up where the crystals hardly bond.", "In r²SCAN's narrower gaps the two crystals' bands overlap, so charge that passes between them may make the offsets too small."]}, "run_times": ["structure search with the learned potential PET-MAD and D3 (180 atoms): 235 s on 16 vCPUs (AMD EPYC).", "r²SCAN+rVV10 potentials and edges of a bulk crystal in our DFT code, 2 runs (4 to 8 atoms): 6 to 8 s each on 16 vCPUs (AMD EPYC, Intel Xeon).", "HSE06 band edges of a bulk crystal in our DFT code, 2 runs (4 to 8 atoms): 9 to 13 s each on 16 vCPUs (AMD EPYC).", "r²SCAN+rVV10 relaxation of a slab in our DFT code, 3 runs (60 to 180 atoms): 86 to 1,086 s each on 16 vCPUs (Intel Xeon).", "r²SCAN+rVV10 single point of a slab in our DFT code, 3 runs (60 to 180 atoms): 57 to 721 s each on 16 vCPUs (AMD EPYC, Intel Xeon)."]}